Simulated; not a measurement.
{"property": "nucleation of a metal on a surface: a small cluster, flat against heaped", "metal": "Mg", "atoms": 5, "substrate": "Pt(111)", "series": ["Mg clusters on Pt(111), by the number of atoms", "Clusters of 5 atoms on Pt(111), by the metal", "Clusters of 5 Mg atoms, by the substrate"], "slab": "The slab was cut from the bulk crystal, and its lowest 32 atoms are held. Its cell has 64 atoms.", "method": "Plane-wave PAW DFT, with a dipole correction, a 3×3 k-mesh and 0.15 eV of Gaussian smearing, from which the energies are extrapolated to none. r²SCAN+rVV10 (cutoff 570 eV) chose the structures. RPBE (420 eV) and PBEsol (420 eV) relaxed those again wherever they give a value, with no wider search. Each of these has its own lattice constant. In the DFT code each final energy had a search for lower electronic states with collinear spins, which doesn't try every magnetic order. There is no spin–orbit, zero-point or thermal term, and no vibrations were calculated. The free atom is in each method's lowest state, which needn't be the real atom's.", "search": "The learned potentials PET-MAD-S v1.6.0 and PET-OMat-S v1.0.0 (with D3) relaxed 200 random, grown and altered starts, and any that split or came within 4.3 Å of its periodic image was dropped. r²SCAN+rVV10 at 450 eV on a 2×2 k-mesh shifted off Γ began to relax 14 of their low structures, and went on with 5, of which 3 had the full settings. A potential also chose some of the relaxations' steps, but every structure here ends on DFT's own forces (at most 0.06 eV/Å, or 0.08 in the other relaxed methods).", "definitions": "A cluster is heaped if an atom sits on top of others, or stands over 1.2 Å above one and clearly further from the slab, so an upright one counts. Any other is called flat, and can be tilted, puckered or even three-dimensional. Either may be a saddle. One under which a bond of the slab has parted counts apart, as reacted. Reactions, alloying and defects weren't searched for. But for their difference, the energies are of the lower of flat and heaped, and a positive binding is a gain.", "known_errors": "This method missed our own marks against measurements. In r²SCAN+rVV10, dimers' binding on metals had a median error of 47% (0.09 eV; always guessing the measured median gives 34%), too strong in 6 of 14, with the right sign in 10 of 11 changes over 0.1 eV. Lone atoms' binding, nearly all on metals, had a median error of 26% (0.53 eV; always guessing the measured median gives 15%), too strong in 21 of 26, with the right sign in 48 of 62 changes over 0.1 eV. Whether the flat cluster of six is the lower gave the observed wetting in 50 of 59 pairs, and wrongly said 'wets' in 9 and 'does not wet' in 0, while guessing that metals alone are wetted gets 50. No nitride, silica or passivated face was among these. A search of twice the effort from another seed, on 25 random pairs of this sort, ended over 0.1 eV lower for 8 of 129 structures and as much higher for 1 (by at most 1.2 eV, or 11% of that one's binding against free atoms). It found 6 forms that the first hadn't, and missed 3. With a denser mesh (and a metal one layer thicker) or a wider sheet, the binding per atom of 12 clusters of four against free atoms moved by at most 0.09 eV (2%). Heaped less flat moved by at most 0.11 eV (10% of its mean size), but for one case whose new search missed the lowest heap, by 2.0 eV.", "doubts": ["Some of these results are doubtful; see the notes after them."], "energies_eV": {"heaped less flat, for the whole cluster (positive if flat is lower)": {"r²SCAN+rVV10": 1.72, "RPBE": 1.2, "PBEsol": 1.55}, "binding per atom, against lone adatoms": {"r²SCAN+rVV10": -0.27, "RPBE": -0.24, "PBEsol": -0.26}, "binding of the last atom, against a lone adatom": {"r²SCAN+rVV10": -0.41, "RPBE": -0.37, "PBEsol": -0.39}, "energy per atom over the bulk metal": {"r²SCAN+rVV10": -1.42, "RPBE": -1.09, "PBEsol": -1.28}, "binding per atom, against free atoms": {"r²SCAN+rVV10": 3.23, "RPBE": 2.42, "PBEsol": 3.0}, "binding against two clusters, of 3 and 2 atoms": {"r²SCAN+rVV10": -0.55, "RPBE": -0.54, "PBEsol": -0.54}}, "agreement_on_the_sign": {"heaped less flat, for the whole cluster (positive if flat is lower)": "all 3 methods agree", "binding per atom, against lone adatoms": "all 3 methods agree"}, "structures_in_r²SCAN+rVV10": {"surface_cell_ang": [[11.1, 0.0], [5.55, 9.62]], "flat": {"shape": "planar", "raised_atoms": 0, "distances_between_neighbours_ang": [3.2, 3.31, 3.33, 3.34], "each_atom's_nearest_in_the_slab_ang": ["Pt 2.57, Pt 2.58, Pt 2.59", "Pt 2.52, Pt 2.60, Pt 2.61", "Pt 2.56, Pt 2.57, Pt 2.59", "Pt 2.54, Pt 2.55, Pt 2.60", "Pt 2.52, Pt 2.55, Pt 2.65"], "heights_over_the_clean_slab's_highest_atom_but_H_ang": [2.09, 2.07, 2.07, 2.06, 2.04], "largest_move_of_a_slab_atom_but_H_ang": 0.14, "bader_charge_e": 6.28, "atoms'_Hirshfeld_moments_muB": [0.0, 0.0, 0.0, 0.0, 0.0], "moment_of_the_cell_muB": 0.0, "work_function_eV": 3.35, "binding_within_the_cluster_lifted_off_and_frozen_eV": 1.07, "binding_of_that_frozen_cluster_to_the_slab_eV": 15.08, "distance_to_its_periodic_image_ang": 5.3, "atoms_from_its_middle_ang": ["Mg -0.33 2.50 0.02", "Mg -3.24 0.92 0.01", "Mg 2.57 0.83 0.00", "Mg 2.50 -2.49 -0.01", "Mg -1.51 -1.76 -0.03"], "nearest_slab_atoms_ang": ["Pt -1.70 -3.26 -2.04", "Pt -4.51 1.66 -2.04", "Pt 1.04 -3.21 -1.97", "Pt 3.91 -3.20 -2.01", "Pt -0.25 -0.76 -2.01", "Pt 3.90 1.65 -2.02", "Pt -0.29 4.08 -2.00", "Pt 2.50 -0.80 -1.98", "Pt -1.70 1.64 -1.98", "Pt 1.10 1.65 -1.96", "Pt -3.08 -0.81 -1.93"]}, "heaped": {"shape": "three-dimensional", "raised_atoms": 1, "distances_between_neighbours_ang": [3.0, 3.01, 3.01, 3.01, 3.19, 3.19, 3.51, 3.52], "each_atom's_nearest_in_the_slab_ang": ["Pt 2.53, Pt 2.65, Pt 2.67", "Pt 2.53, Pt 2.65, Pt 2.66", "Pt 2.53, Pt 2.65, Pt 2.66", "Pt 2.53, Pt 2.66, Pt 2.67", "Pt 4.10"], "heights_over_the_clean_slab's_highest_atom_but_H_ang": [2.14, 2.12, 2.12, 2.13, 3.97], "largest_move_of_a_slab_atom_but_H_ang": 0.13, "bader_charge_e": 4.52, "atoms'_Hirshfeld_moments_muB": [0.0, 0.0, 0.0, 0.0, 0.0], "moment_of_the_cell_muB": 0.0, "work_function_eV": 3.69, "binding_within_the_cluster_lifted_off_and_frozen_eV": 1.6, "binding_of_that_frozen_cluster_to_the_slab_eV": 12.83, "distance_to_its_periodic_image_ang": 6.5, "atoms_from_its_middle_ang": ["Mg 1.59 -1.76 -0.36", "Mg 1.60 1.75 -0.38", "Mg -1.59 1.76 -0.38", "Mg -1.60 -1.76 -0.36", "Mg 0.00 0.01 1.48"], "nearest_slab_atoms_ang": ["Pt 2.83 2.43 -2.47", "Pt -2.83 2.44 -2.47", "Pt -2.83 -2.43 -2.46", "Pt 2.83 -2.43 -2.46", "Pt 0.00 2.43 -2.39", "Pt 0.00 -2.42 -2.38", "Pt 1.42 0.00 -2.37", "Pt -1.42 0.00 -2.37"]}}, "lone_adatom": {"binding_against_the_free_atom_eV": {"r²SCAN+rVV10": 3.51, "RPBE": 2.66, "PBEsol": 3.26}, "in_r²SCAN+rVV10": {"each_atom's_nearest_in_the_slab_ang": ["Pt 2.54, Pt 2.54, Pt 2.54"], "heights_over_the_clean_slab's_highest_atom_but_H_ang": [1.96], "largest_move_of_a_slab_atom_but_H_ang": 0.08, "bader_charge_e": 1.47, "atoms'_Hirshfeld_moments_muB": [0.0], "moment_of_the_cell_muB": 0.0, "work_function_eV": 4.59}}, "free_atom's_unpaired_electrons": {"r²SCAN+rVV10": 0.0, "RPBE": 0.0, "PBEsol": 0.0}, "bulk_metal_cohesive_energy_eV": {"r²SCAN+rVV10": 1.82, "RPBE": 1.33, "PBEsol": 1.72}, "clean_slab_in_r²SCAN+rVV10": {"work_function_eV": 5.83}, "other_runs": "Those of the lone adatom, the clean slab and the other references are in this pair's record of two atoms, and each smaller cluster's in its own.", "notes_on_the_results": {"doubts": ["The program questioned the state or energy of the lone adatom in r²SCAN+rVV10 (unconfirmed_nonmagnetic_state), the flat cluster of 4 in r²SCAN+rVV10 (unconfirmed_nonmagnetic_state), the heaped cluster of 4 in r²SCAN+rVV10 (unconfirmed_state), the flat cluster in r²SCAN+rVV10 (unconfirmed_nonmagnetic_state), the heaped cluster in r²SCAN+rVV10 (unconfirmed_nonmagnetic_state) and the clean slab in r²SCAN+rVV10 (unconfirmed_nonmagnetic_state)."]}, "run_times": ["search for a cluster's structures on the learned potential PET-MAD-S v1.6.0 (69 atoms): 621 s on 8 vCPUs (AMD EPYC).", "search for a cluster's structures on the learned potential PET-OMat-S v1.0.0 (69 atoms): 403 s on 8 vCPUs (AMD EPYC).", "r²SCAN+rVV10 points of a first look at a cluster (first steps chosen on PET-MAD-S v1.6.0, corrected to them), in the DFT code, 7 runs (69 atoms): 17 to 28 s each on one H100.", "r²SCAN+rVV10 points of a first look at a cluster (first steps chosen on PET-OMat-S v1.0.0, corrected to them), in the DFT code, 7 runs (69 atoms): 16 to 17 s each on one H100.", "r²SCAN+rVV10 points that relax a cluster, with the search for lower states (first steps chosen on PET-OMat-S v1.0.0, corrected to them), in the DFT code (69 atoms): 86 s on one H100.", "r²SCAN+rVV10 points that relax a cluster, with the search for lower states (first steps chosen on PET-MAD-S v1.6.0, corrected to them), in the DFT code, 2 runs (69 atoms): 91 s each on one H100.", "RPBE points that relax a cluster, with the search for lower states (first steps chosen on PET-OMat-S v1.0.0, corrected to them), in the DFT code (69 atoms): 29 s on one H100.", "PBEsol points that relax a cluster, with the search for lower states (first steps chosen on PET-OMat-S v1.0.0, corrected to them), in the DFT code (69 atoms): 28 s on one H100.", "r²SCAN+rVV10 single points of a cluster lifted off its slab, with the search for lower states, in the DFT code, 2 runs (5 atoms): 11 to 15 s each on one H100.", "RPBE points that relax a cluster, with the search for lower states (first steps chosen on PET-MAD-S v1.6.0, corrected to them), in the DFT code (69 atoms): 38 s on one H100.", "PBEsol points that relax a cluster, with the search for lower states (first steps chosen on PET-MAD-S v1.6.0, corrected to them), in the DFT code (69 atoms): 35 s on one H100."]}